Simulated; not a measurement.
{"subject": "a clean grain boundary", "material": "C (diamond)", "boundary": "Σ27 (115)[1-10] symmetric tilt boundary", "method": "Plane-wave PAW DFT in our DFT code, at 0 K, without vibrations or spin–orbit coupling. The cell is a periodic bicrystal of 120 atoms, with two equivalent boundaries about 11 Å apart. r²SCAN relaxed its atoms (to 0.01 eV/Å, from a shaken start in place of the program's test for saddles) and its third vector, with the other two held at r²SCAN's bulk lattice. The boundary's energy is the bicrystal's excess over the perfect crystal, on the same k-points in the plane. The work of separation is the energy to part one boundary into two faces in the same repeat, so it has no plastic work and no larger reconstruction. The faces are as the cut leaves them, and may keep part of the boundary. r²SCAN relaxed the faces on a coarser mesh, and their energy is on the bicrystal's. The values in HSE06 and PBEsol are single points on r²SCAN's structures, scaled evenly to each method's own bulk volume. The bicrystal's mesh has 12 k-points (9 in HSE06), a Gaussian smearing of 0.01 eV is extrapolated to none, and the smooth cutoff's middle is 450 eV in r²SCAN, 390 eV in HSE06 and 450 eV in PBEsol. The search for lower electronic states was on for these energies.", "search": "Potentials only proposed the structures. 3,365 trials, many with annealing, varied the grains' slide and the boundary's number of atoms, in repeats of up to 2 coincidence cells. Most ran on Tersoff's and Kumagai's potentials for silicon, scaled to this lattice, and the learned potential PET-MAD ranked the best. The first two searches, which were independent, ended on the same energy. r²SCAN relaxed 2 candidates, and this is the lowest that ended soundly, or the simplest within 0.003 J/m² plus 0.7% of it. The cut is the weakest that the potential found among 115 flat and wavy ones.", "lab_check": "Our energies of semiconductors' boundaries have no lab check, as we found no usable measurement in Si or Ge.", "our_tests": "These are of samples from all our crystals. Of 62 boundaries searched again, about three times as long and from other seeds, 4 fell by 3 to 5% in energy and no other by over 1%. In 30, grains 1.7 times as thick changed the energy by 1.3% on average (at most 6.5%), and the excess volume by 0.03 Å (10% of its mean). Relaxing 13 again, with no symmetry and the program's own tolerances and test for saddles, left 12 within 0.5%, while one grain of the other transformed. On six, VASP's r²SCAN was within 3% of our DFT code's in the work of separation, and in the energy within 4%, or 0.003 J/m² for a twin of 0.02.", "doubts": ["Its work of separation is an upper bound, as a larger repeat or a further search may find a weaker cut.", "Some of these results are doubtful; see the notes after them."], "geometry": {"relation": "The upper grain is the lower one turned by 180° about the boundary's normal.", "disorientation_deg": 31.6, "lower_grain's_directions": {"x": "[1-10]", "y": "[55-2]"}, "r²SCAN_lattice_constants_A": [3.56, 3.56, 3.56], "in_series": ["symmetric tilt about [1-10], at 31.6° (the tilt angle, which is 0° on (001))"]}, "boundary_energy_J_m2": {"r²SCAN": 2.721, "HSE06": 2.741, "PBEsol": 2.597}, "work_of_separation_J_m2": {"r²SCAN": 7.95, "HSE06": 8.36, "PBEsol": 8.14}, "agreement": "The methods agree on the sign of the boundary's energy, and span 5% of r²SCAN's value. The methods agree on the sign of the work of separation, and span 5% of r²SCAN's value.", "in_the_RPA": {"method": "The RPA on r²SCAN's orbitals, structure and lattice, with a screening cutoff of 400 eV, beside r²SCAN on the same coarse mesh. Its convergence wasn't tested.", "mesh": [3, 2, 1], "boundary_energy_J_m2": {"RPA": 2.812, "r²SCAN": 2.716}}, "r²SCAN_plain_faces": {"about": "r²SCAN relaxed the perfect crystal's slab, 14 Å thick or more and in its smallest repeat, at the flat cut on this plane that the potential found weakest. Where the grains' planes differ, it's the mean of their two slabs. They weren't rebuilt, and here lie well above the faces that the boundary's own cut leaves. The work to those faces is the work of that cleaving less the boundary's energy.", "work_of_cleaving_the_perfect_crystal_J_m2": 14.45, "work_of_separation_to_those_faces_J_m2": 11.73}, "r²SCAN_form": {"about": "A bond joins atoms within 1.93 Å. An atom is disturbed if its nearest shells, of twelve or more atoms, lie, as a root mean square, over a tenth of the shortest bond from their places in either grain. A hole's radius is the distance from its middle to the nearest nucleus. Counts are for one boundary.", "excess_volume_A3_per_A2": 0.42, "repeat_in_coincidence_cells": 2, "repeat's_area_A2": 32.9, "the_boundary's_plane_is": "a glide plane", "disturbed_atoms_per_nm2": 109.3, "net_bonds_missing_per_nm2": 0.0, "bonds_cut_in_separation_per_nm2": 18.2, "shortest_distances_A": {"bicrystal": {"C–C": 1.5}, "bulk": {"C–C": 1.54}}, "roomiest_hole's_radius_A": {"bicrystal": 2.05, "bulk": 1.54}}, "r²SCAN_sites": {"about": "The 12 most disturbed of the boundary's unlike sites, and then the bulk's.", "columns": ["element", "height_over_the_boundary_A", "in_each_repeat", "bonds", "shortest_bond_A", "mean_bond_A", "voronoi_volume_A3", "bader_charge_e"], "rows": [["C", 0.01, 2, 4, 1.56, 1.57, 6.4, 0.01], ["C", 0.07, 2, 4, 1.51, 1.56, 5.9, 0.0], ["C", 0.66, 2, 4, 1.53, 1.6, 6.7, -0.02], ["C", 0.68, 2, 4, 1.53, 1.6, 6.7, -0.01], ["C", 1.33, 2, 4, 1.56, 1.6, 6.7, -0.02], ["C", 1.33, 2, 4, 1.55, 1.6, 6.7, -0.03], ["C", 1.23, 2, 4, 1.51, 1.53, 5.7, 0.0], ["C", 1.19, 2, 4, 1.52, 1.55, 5.8, -0.01], ["C", 1.77, 2, 4, 1.55, 1.56, 6.3, 0.02], ["C", 1.77, 2, 4, 1.54, 1.56, 6.2, 0.02], ["C", 2.51, 2, 4, 1.53, 1.56, 5.9, -0.01], ["C", 2.55, 2, 4, 1.5, 1.53, 5.7, 0.0], ["C", "bulk", null, 4, 1.54, 1.54, 5.6, 0.0]]}, "band_edges_eV": {"about": "The bicrystal's levels are of its sampled k-points alone, which can miss their extremes by tenths of an eV, and a level within about 0.05 eV of an edge can't be told from it. The grains' edges are the perfect crystal's, aligned by the potentials at the atoms in their middles, and where the grains differ, the edge nearer to midgap is taken, and their offset alone narrows the cell's gap. A level beyond its edge, or a gap wider than the crystal's, comes from that sampling or the thin grains, and means only that no level was found in the gap there.", "r²SCAN": {"gap": 4.55, "the_perfect_crystal's_gap": 4.36, "highest_filled_level_over_the_valence_edge": -0.4, "lowest_empty_level_over_the_conduction_edge": -0.21}, "HSE06": {"gap": 5.57, "the_perfect_crystal's_gap": 5.36, "highest_filled_level_over_the_valence_edge": -0.41, "lowest_empty_level_over_the_conduction_edge": -0.19}, "PBEsol": {"gap": 4.25, "the_perfect_crystal's_gap": 4.04, "highest_filled_level_over_the_valence_edge": -0.37, "lowest_empty_level_over_the_conduction_edge": -0.16}}, "r²SCAN_other_forms": [{"repeat_in_coincidence_cells": 2, "boundary_energy_J_m2": 2.769, "excess_volume_A3_per_A2": 0.29}], "r²SCAN_structure": {"about": "The relaxed bicrystal, in Cartesian Å. One boundary lies at z = 10.70, and the other at about 0.", "cell": [[5.035, 0.0, 0.0], [1.259, 6.54, 0.0], [0.0, 0.0, 21.391]], "atoms": ["C 5.04 1.22 0.01", "C 3.78 2.15 0.07", "C 1.64 4.54 0.66", "C 3.41 4.54 0.68", "C 1.31 3.12 1.19", "C 3.73 3.12 1.23", "C 0.41 0.50 1.33", "C 2.11 0.49 1.33", "C 1.33 5.58 1.77", "C 3.70 5.58 1.77", "C 5.05 2.93 2.02", "C 2.50 2.85 2.09", "C 5.08 1.46 2.51", "C 2.47 1.42 2.55", "C 5.04 5.35 2.59", "C 2.51 5.32 2.73", "C 5.04 3.90 3.18", "C 2.51 3.87 3.24", "C 3.78 1.18 3.33", "C 1.25 1.22 3.44", "C 5.04 6.29 3.85", "C 2.51 6.29 3.92", "C 3.79 3.64 4.06", "C 1.25 3.64 4.08", "C 3.78 2.18 4.55", "C 1.25 2.19 4.60", "C 3.79 6.05 4.74", "C 1.25 6.05 4.75", "C 3.79 4.60 5.26", "C 1.25 4.60 5.27", "C 2.53 1.94 5.42", "C 5.02 1.94 5.44", "C 2.53 0.49 5.95", "C 5.02 0.49 5.95", "C 2.52 4.35 6.10", "C 5.03 4.36 6.14", "C 2.53 2.90 6.62", "C 5.02 2.90 6.64", "C 1.26 0.25 6.78", "C 3.77 0.25 6.85", "C 2.52 5.32 7.26", "C 5.03 5.36 7.36", "C 1.26 2.67 7.45", "C 3.77 2.64 7.51", "C 1.26 1.22 7.97", "C 3.77 1.19 8.10", "C 1.31 5.12 8.15", "C 3.73 5.08 8.18", "C 1.27 3.69 8.61", "C 3.76 3.61 8.68", "C 5.11 0.96 8.92", "C 2.44 0.96 8.93", "C 1.66 6.05 9.36", "C 3.37 6.04 9.37", "C 5.08 3.42 9.46", "C 2.47 3.42 9.51", "C 5.40 2.00 10.02", "C 2.14 2.00 10.04", "C 5.03 4.39 10.62", "C 3.77 5.32 10.69", "C 1.26 5.32 10.70", "C 2.52 4.39 10.77", "C 4.66 2.00 11.36", "C 2.88 2.00 11.37", "C 4.98 3.42 11.88", "C 2.57 3.42 11.93", "C 5.88 6.04 12.02", "C 4.18 6.05 12.03", "C 4.96 0.96 12.46", "C 2.59 0.96 12.47", "C 1.25 3.61 12.71", "C 3.79 3.69 12.78", "C 1.21 5.08 13.21", "C 3.82 5.12 13.24", "C 1.26 1.19 13.29", "C 3.78 1.22 13.42", "C 1.25 2.64 13.88", "C 3.78 2.67 13.94", "C 2.51 5.36 14.03", "C 5.04 5.32 14.13", "C 1.25 0.25 14.54", "C 3.78 0.25 14.61", "C 2.51 2.90 14.76", "C 5.05 2.90 14.77", "C 2.51 4.36 15.25", "C 5.04 4.35 15.30", "C 2.50 0.49 15.44", "C 5.05 0.49 15.45", "C 2.51 1.94 15.95", "C 5.05 1.94 15.97", "C 3.77 4.60 16.12", "C 1.27 4.60 16.13", "C 3.76 6.05 16.64", "C 1.27 6.05 16.65", "C 3.77 2.19 16.79", "C 1.27 2.18 16.84", "C 3.76 3.64 17.31", "C 1.27 3.64 17.33", "C 5.03 6.29 17.47", "C 2.52 6.29 17.54", "C 3.77 1.22 17.96", "C 1.27 1.18 18.06", "C 5.03 3.87 18.15", "C 2.52 3.90 18.21", "C 5.03 5.32 18.66", "C 2.52 5.35 18.80", "C 4.99 1.42 18.84", "C 2.56 1.46 18.88", "C 5.02 2.85 19.30", "C 2.53 2.93 19.37", "C 1.19 5.58 19.62", "C 3.85 5.58 19.63", "C 4.63 0.49 20.06", "C 2.93 0.50 20.06", "C 1.21 3.12 20.16", "C 3.83 3.12 20.20", "C 0.89 4.54 20.71", "C 4.15 4.54 20.73", "C 1.26 2.15 21.32", "C 2.52 1.22 21.38"]}, "notes_on_the_results": {"doubts": ["Few or none of the search's random starts led straight to this form, so a lower one may well exist.", "In r²SCAN, HSE06 and PBEsol the cleaved cell is spin-polarised."]}, "run_times": ["search for the boundary's low forms, on Tersoff's potential for silicon (in LAMMPS) and the learned potential PET-MAD, 2 runs: 765 to 1,067 s each on 16 vCPUs (AMD EPYC).", "search for the boundary's low forms, on Kumagai's potential for silicon (in LAMMPS) and the learned potential PET-MAD, 2 runs: 908 to 978 s each on 16 vCPUs (AMD EPYC).", "r²SCAN relaxation of the bulk, in our DFT code (2 atoms): 4 s on 16 vCPUs (AMD EPYC).", "r²SCAN relaxation of one form of the boundary, with single points of it and of the perfect crystal, in our DFT code, 2 runs (120 atoms): 30 to 32 s each on 16 vCPUs (AMD EPYC).", "r²SCAN single points of the bicrystal and the perfect crystal, in our DFT code, 2 runs (120 atoms): 34 to 49 s each on 16 vCPUs (AMD EPYC).", "search for the weakest cut, on the learned potential PET-MAD (120 atoms): 210 s on 16 vCPUs (AMD EPYC).", "r²SCAN relaxation and single point of the cleaved cell, in our DFT code, 2 runs (42 to 120 atoms): 120 to 1,329 s each on 16 vCPUs (AMD EPYC 9R45, Intel Xeon).", "HSE06 relaxation of the bulk, in our DFT code (2 atoms): 16 s on 16 vCPUs (AMD EPYC).", "HSE06 single points of the bicrystal and the perfect crystal, in our DFT code (120 atoms): 30 s on one H100.", "HSE06 single point of the cleaved cell, in our DFT code (120 atoms): 73 s on one H100.", "PBEsol relaxation of the bulk, in our DFT code (2 atoms): 5 s on 16 vCPUs (AMD EPYC).", "PBEsol single points of the bicrystal and the perfect crystal, in our DFT code (120 atoms): 32 s on 16 vCPUs (Intel Xeon).", "PBEsol single point of the cleaved cell, in our DFT code (120 atoms): 124 s on 16 vCPUs (Intel Xeon).", "search for the perfect crystal's weakest flat cut, on the learned potential PET-MAD (42 atoms): 27 s on 8 vCPUs (AMD EPYC).", "r²SCAN and RPA single points of the bicrystal and the perfect crystal, in our DFT code (124 atoms): 56 s on one H100."]}